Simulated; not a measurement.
{"formula": "ScHf3Ni4", "space_group": "Pm", "property": "Bader charges", "method": {"name": "r²SCAN, with Bader's analysis of the density", "program": "our DFT code", "known_error": "In our tests on over 100 crystals, our DFT code's and VASP's mean charges of an element differed by 0.01 e in the median, and by about 0.3 e at most, in perchlorates, where our DFT code's match a calculation with all the electrons."}, "notes": ["A Bader charge is not an oxidation state: in a salt it's usually smaller, and in an alloy it also counts how the atoms share the space.", "Our own script averages the atoms' charges, and gives any maximum of the density on a bond between two like atoms of a non-metal or metalloid to those atoms.", "Electrons between the atoms, as in an electride, count as an atom's unless the density has a maximum there.", "The values leave out spin–orbit coupling."], "values": {"mean_charges_e": {"Sc": 1.53, "Hf": 1.43, "Ni": -1.45}, "mean_basin_volumes_Å3": {"Sc": 10.9, "Hf": 14.9, "Ni": 18.3}}, "structure": {"cell": {"a": 4.967, "b": 4.159, "c": 6.231, "beta": 90.99}, "sites": [["Sc", "1a", 0, 0, 0], ["Hf", "1a", 0.2136, 0, 0.4987], ["Hf", "1b", 0.4987, 0.5, 0.1353], ["Hf", "1b", 0.7114, 0.5, 0.6328], ["Ni", "1a", 0.4973, 0, 0.8558], ["Ni", "1a", 0.707, 0, 0.3526], ["Ni", "1b", 0.0012, 0.5, 0.2886], ["Ni", "1b", 0.2136, 0.5, 0.7714]], "relaxed_in": "r²SCAN", "starting_structure": "a guess, made by putting other elements into another crystal's structure, and relaxing or resizing it with learned potentials"}, "ground_state": {"method": "r²SCAN", "program": "our DFT code", "energy_above_hull_meV_per_atom": 12, "magnetic_order": "none"}, "run_times": {"this_property": ["Our DFT code, r²SCAN single point with Bader charges (8 atoms, 640 k-points): 34 s on 16 vCPUs (AMD EPYC)."]}}